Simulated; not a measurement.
{"series": "Ordered monolayers: R–C≡CH → RCC* + ½ H₂; bare W(110); 4.72 molecules per nm²", "what_changes": "the tail", "about": "These values are gathered from the members' own records, and the series may have further members that aren't given here. A pair of members is compared in the methods that have both. The methods disagree on it if two put it in opposite orders, each by more than any stated margin, and it's otherwise too close to tell if one is within that margin. Signs are counted likewise. A percentage is null where the mean size is within the margin. Agreement between methods doesn't show that they're right.", "quantities": [{"quantity": "the energy of the equation, per molecule, in eV", "methods_and_checks": ["Plane-wave PAW DFT in VASP 6.6.1, at 0 K with no vibrations. rev-vdW-DF2 relaxed the structures, and r²SCAN+rVV10, optB88-vdW and BEEF-vdW are single points on those. These calculations missed our marks against measured monolayers, as their changes of work function are off by 69 to 87%, mostly too negative, and their energies are unchecked. A second, harder search of 55 random layers found a packing over 0.1 eV lower for 3 of them, by up to 0.3 eV (16%). It moved their changes of work function, which depend strongly on the packing, by about 0.14 eV (12%) on average, and by up to 1.6 eV."], "members": [{"member": "R = butyl", "rev-vdW-DF2": -3.93, "r²SCAN+rVV10": -4.24, "optB88-vdW": -3.84, "BEEF-vdW": -3.45}, {"member": "R = phenyl", "rev-vdW-DF2": -3.96, "r²SCAN+rVV10": -4.3, "optB88-vdW": -3.88, "BEEF-vdW": -3.41}, {"member": "R = dodecyl", "rev-vdW-DF2": -4.63, "r²SCAN+rVV10": -4.96, "optB88-vdW": -4.82, "BEEF-vdW": -4.01}, {"member": "R = octadecyl", "rev-vdW-DF2": -5.16, "r²SCAN+rVV10": -5.48, "optB88-vdW": -5.57, "BEEF-vdW": -4.48}], "agreement": {"margin": 0.1, "all methods": {"on_each_member's_sign": {"agree": 4, "disagree": 0}, "on_each_pair's_order": {"agree": 5, "disagree": 0, "too_close_to_tell": 1}}, "r²SCAN+rVV10 against rev-vdW-DF2": {"on_each_member's_sign": {"agree": 4, "disagree": 0}, "on_each_pair's_order": {"agree": 5, "disagree": 0, "too_close_to_tell": 1}, "mean_difference": -0.325, "mean_absolute_difference_as_percent_of_the_mean_size": 7.4, "mean_absolute_difference_in_changes_between_members_as_percent_of_their_mean_size": 2.3}, "optB88-vdW against rev-vdW-DF2": {"on_each_member's_sign": {"agree": 4, "disagree": 0}, "on_each_pair's_order": {"agree": 5, "disagree": 0, "too_close_to_tell": 1}, "mean_difference": -0.108, "mean_absolute_difference_as_percent_of_the_mean_size": 4.4, "mean_absolute_difference_in_changes_between_members_as_percent_of_their_mean_size": 40.6}, "BEEF-vdW against rev-vdW-DF2": {"on_each_member's_sign": {"agree": 4, "disagree": 0}, "on_each_pair's_order": {"agree": 5, "disagree": 0, "too_close_to_tell": 1}, "mean_difference": 0.582, "mean_absolute_difference_as_percent_of_the_mean_size": 13.2, "mean_absolute_difference_in_changes_between_members_as_percent_of_their_mean_size": 15.4}}}, {"quantity": "the change of work function, in eV", "methods_and_checks": ["Plane-wave PAW DFT in VASP 6.6.1, at 0 K with no vibrations. rev-vdW-DF2 relaxed the structures, and r²SCAN+rVV10, optB88-vdW and BEEF-vdW are single points on those. These calculations missed our marks against measured monolayers, as their changes of work function are off by 69 to 87%, mostly too negative, and their energies are unchecked. A second, harder search of 55 random layers found a packing over 0.1 eV lower for 3 of them, by up to 0.3 eV (16%). It moved their changes of work function, which depend strongly on the packing, by about 0.14 eV (12%) on average, and by up to 1.6 eV."], "members": [{"member": "R = butyl", "rev-vdW-DF2": -1.14, "r²SCAN+rVV10": -1.25, "optB88-vdW": -1.09, "BEEF-vdW": -1.05}, {"member": "R = phenyl", "rev-vdW-DF2": -1.06, "r²SCAN+rVV10": -1.16, "optB88-vdW": -1.01, "BEEF-vdW": -0.97}, {"member": "R = dodecyl", "rev-vdW-DF2": -1.13, "r²SCAN+rVV10": -1.25, "optB88-vdW": -1.07, "BEEF-vdW": -1.03}, {"member": "R = octadecyl", "rev-vdW-DF2": -1.14, "r²SCAN+rVV10": -1.25, "optB88-vdW": -1.08, "BEEF-vdW": -1.04}], "agreement": {"margin": 0.3, "all methods": {"on_each_member's_sign": {"agree": 4, "disagree": 0}, "on_each_pair's_order": {"agree": 0, "disagree": 0, "too_close_to_tell": 6}}, "r²SCAN+rVV10 against rev-vdW-DF2": {"on_each_member's_sign": {"agree": 4, "disagree": 0}, "on_each_pair's_order": {"agree": 0, "disagree": 0, "too_close_to_tell": 6}, "mean_difference": -0.11, "mean_absolute_difference_as_percent_of_the_mean_size": 9.8, "mean_absolute_difference_in_changes_between_members_as_percent_of_their_mean_size": null}, "optB88-vdW against rev-vdW-DF2": {"on_each_member's_sign": {"agree": 4, "disagree": 0}, "on_each_pair's_order": {"agree": 0, "disagree": 0, "too_close_to_tell": 6}, "mean_difference": 0.055, "mean_absolute_difference_as_percent_of_the_mean_size": 4.9, "mean_absolute_difference_in_changes_between_members_as_percent_of_their_mean_size": null}, "BEEF-vdW against rev-vdW-DF2": {"on_each_member's_sign": {"agree": 4, "disagree": 0}, "on_each_pair's_order": {"agree": 0, "disagree": 0, "too_close_to_tell": 6}, "mean_difference": 0.095, "mean_absolute_difference_as_percent_of_the_mean_size": 8.5, "mean_absolute_difference_in_changes_between_members_as_percent_of_their_mean_size": null}}}]}